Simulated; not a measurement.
{"formula": "Sc(SeO3)(OH)", "space_group": "P-1", "property": "orbital make-up of the electronic states", "method": {"name": "r²SCAN, with Löwdin's projections of the states", "program": "our DFT code", "known_error": "In our tests on 61 crystals, our DFT code and VASP agreed within 0.05 eV on a centre and 1 point on a share nine times in ten, but another choice of orbitals often changes a share by 10 to 60% of itself, and typically moves a centre by 0.1 eV, or by 0.3 for an early metal's d and 0.7 for a metal's p."}, "notes": ["Our DFT code projects the states on free atoms' orbitals, made orthogonal by Löwdin's method, and our own script averages over energy, so counts and shares are approximate.", "A shell's centre is the mean energy of the middle 80% of its filled states, over all its element's atoms, and its marks are the means around their 10% and 90% points. Its count includes its share of the bonds, so a formally empty shell has one too.", "What a shell has below the lowest energy that is counted, as in the 2s bands of N, O and F, is left out, so its count can be short.", "Energies are from the valence-band top, and states are counted down to −12 eV. A shell may have gaps between its marks, so its centre is a mean and needn't be a level. Weight in a distant band can pull a mark far out, and the centre too.", "The shares of the highest filled and the lowest empty state are means over any states that are degenerate with them. Those within 0.3 eV can differ, since a flatter band nearby can outweigh that state.", "The rest of the states lies in shells that aren't named, such as most elements' outer s, or in no orbital, as between the atoms. Most metals' empty p shells aren't projected on, so their neighbours' counts and shares take in part of that weight.", "The d shell of Sc is wide enough to take in part of the neighbours' states, so its weight in the filled states can be too high.", "These states are calculated without spin–orbit coupling, which would split Se 4p.", "The remaining notes are on the crystal's structure and ground state.", "The gap in r²SCAN is typically 20 to 30% too narrow, by our tests."], "values": {"filled_shells": {"Sc 3d": {"electrons_per_atom": 1.1, "centre_eV": -2.93, "lower_mark_eV": -5.8, "upper_mark_eV": -0.9}, "H 1s": {"electrons_per_atom": 0.3, "centre_eV": -5.32, "lower_mark_eV": -5.9, "upper_mark_eV": -3.9}, "Se 4p": {"electrons_per_atom": 2.1, "centre_eV": -4.62, "lower_mark_eV": -6.0, "upper_mark_eV": -1.1}, "O 2p": {"electrons_per_atom": 4.9, "centre_eV": -2.48, "lower_mark_eV": -5.5, "upper_mark_eV": -0.6}}, "shares_within_0.3_eV_of_the_valence_band_top_percent": {"O 2p": 76, "Se 4p": 10, "Sc 3d": 3, "the rest": 11}, "shares_within_0.3_eV_of_the_conduction_band_bottom_percent": {"Sc 3d": 56, "Se 4p": 26, "O 2p": 9, "the rest": 9}, "shares_of_the_highest_filled_state_percent": {"O 2p": 75, "Se 4p": 11, "Sc 3d": 3, "the rest": 11}, "shares_of_the_lowest_empty_state_percent": {"Sc 3d": 62, "Se 4p": 21, "O 2p": 7, "the rest": 9}}, "structure": {"cell": {"a": 5.682, "b": 7.932, "c": 8.065, "alpha": 88.14, "beta": 79.24, "gamma": 82.07}, "sites": [["Sc", "2i", 0.0961, 0.0185, 0.1878], ["Sc", "2i", 0.3124, 0.6858, 0.4821], ["H", "2i", 0.1499, 0.2277, 0.4013], ["H", "2i", 0.4889, 0.0905, 0.7145], ["Se", "2i", 0.0967, 0.3687, 0.7667], ["Se", "2i", 0.44, 0.7312, 0.876], ["O", "2i", 0.0006, 0.2024, 0.3715], ["O", "2i", 0.1451, 0.5596, 0.3203], ["O", "2i", 0.1433, 0.1595, 0.7164], ["O", "2i", 0.175, 0.8662, 0.9562], ["O", "2i", 0.3306, 0.4426, 0.6234], ["O", "2i", 0.3499, 0.8758, 0.3046], ["O", "2i", 0.348, 0.1716, 0.0624], ["O", "2i", 0.4717, 0.7825, 0.6688]], "relaxed_in": "r²SCAN", "starting_structure": "a guess, made by putting other elements into another crystal's structure, and relaxing or resizing it with learned potentials"}, "ground_state": {"method": "r²SCAN", "program": "our DFT code", "energy_above_hull_meV_per_atom": 0, "magnetic_order": "none"}, "run_times": {"this_property": ["Our DFT code, r²SCAN single point with density of states (28 atoms, 80 k-points, 490-point k-mesh for the density of states): 1.7 min on 16 vCPUs (Intel Xeon)."]}}